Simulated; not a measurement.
{"property": "nucleation of a metal on a surface: a small cluster, flat against heaped", "metal": "Cu", "atoms": 4, "substrate": "hydroxylated α-Al₂O₃(0001), with 15.3 bridging OH per nm²", "series": ["Cu clusters on hydroxylated α-Al₂O₃(0001), with 15.3 bridging OH per nm², by the number of atoms", "Clusters of 4 atoms on hydroxylated α-Al₂O₃(0001), with 15.3 bridging OH per nm², by the metal", "Clusters of 4 Cu atoms, by the substrate"], "slab": "The slab was cut from the bulk crystal, with 4 Al–O₃–Al layers, of which the lowest is held. Each outer Al was replaced by three H. Its back is bare and relaxed. Its cell has 154 atoms.", "method": "Plane-wave PAW DFT, with a dipole correction, a 2×2 k-mesh and 0.03 eV of Gaussian smearing, from which the energies are extrapolated to none. r²SCAN+rVV10 (cutoff 570 eV) chose the structures. PBEsol (510 eV) and rev-vdW-DF2 (510 eV) relaxed those again wherever they give a value, with no wider search. All are on r²SCAN+rVV10's lattice. HSE06+D3(BJ) (510 eV) gives single points on r²SCAN+rVV10's structures. In the DFT code each final energy had a search for lower electronic states with collinear spins, which doesn't try every magnetic order. There is no spin–orbit, zero-point or thermal term, and no vibrations were calculated. The free atom is in each method's lowest state, which needn't be the real atom's.", "search": "The learned potentials PET-MAD-S v1.6.0 and PET-OMat-S v1.0.0 (with D3) and a third one relaxed 466 random, grown and altered starts, and any that split or came within 4.3 Å of its periodic image was dropped. r²SCAN+rVV10 at 450 eV on a 1×1 k-mesh shifted off Γ began to relax 10 of their low structures, and went on with 6, of which 3 had the full settings. A potential also chose some of the relaxations' steps, but every structure here ends on DFT's own forces (at most 0.06 eV/Å, or 0.08 in the other relaxed methods). In PBEsol the lone adatom is a lower one, at another site or spin than the one that is printed, from a separate search for its diffusion in the same cell. The clusters had no such search, so that is left out of the agreement on the binding's sign.", "definitions": "A cluster is heaped if an atom sits on top of others, or stands over 1.2 Å above one and clearly further from the slab, so an upright one counts. Any other is called flat, and can be tilted, puckered or even three-dimensional. Either may be a saddle. One under which a bond of the slab has parted counts apart, as reacted. Reactions, alloying and defects weren't searched for. But for their difference, the energies are of the lower of flat and heaped, and a positive binding is a gain.", "known_errors": "This method missed our own marks against measurements. In r²SCAN+rVV10, dimers' binding on metals had a median error of 47% (0.09 eV; always guessing the measured median gives 34%), too strong in 6 of 14, with the right sign in 10 of 11 changes over 0.1 eV. Lone atoms' binding, nearly all on metals, had a median error of 26% (0.53 eV; always guessing the measured median gives 15%), too strong in 21 of 26, with the right sign in 48 of 62 changes over 0.1 eV. Whether the flat cluster of six is the lower gave the observed wetting in 50 of 59 pairs, and wrongly said 'wets' in 9 and 'does not wet' in 0, while guessing that metals alone are wetted gets 50. No nitride, silica or passivated face was among these. A search of twice the effort from another seed, on 25 random pairs of this sort, ended over 0.1 eV lower for 8 of 129 structures and as much higher for 1 (by at most 1.2 eV, or 11% of that one's binding against free atoms). It found 6 forms that the first hadn't, and missed 3. With a denser mesh (and a metal one layer thicker) or a wider sheet, the binding per atom of 12 clusters of four against free atoms moved by at most 0.09 eV (2%). Heaped less flat moved by at most 0.11 eV (10% of its mean size), but for one case whose new search missed the lowest heap, by 2.0 eV.", "doubts": ["Some of these results are doubtful; see the notes after them."], "note": "Its flat form's atoms differ in height by 1.2 Å, so that form isn't a level layer.", "energies_eV": {"heaped less flat, for the whole cluster (positive if flat is lower)": {"r²SCAN+rVV10": -1.05, "PBEsol": -1.04, "rev-vdW-DF2": -0.89, "HSE06+D3(BJ)": -0.83}, "binding per atom, against lone adatoms": {"r²SCAN+rVV10": 1.15, "PBEsol": 1.25, "rev-vdW-DF2": 1.17, "HSE06+D3(BJ)": 1.08}, "binding of the last atom, against a lone adatom": {"r²SCAN+rVV10": 1.91, "PBEsol": 2.07, "rev-vdW-DF2": 1.89}, "energy per atom over the bulk metal": {"r²SCAN+rVV10": 1.88, "PBEsol": 1.83, "rev-vdW-DF2": 1.59}, "binding per atom, against free atoms": {"r²SCAN+rVV10": 2.25, "PBEsol": 2.24, "rev-vdW-DF2": 2.01, "HSE06+D3(BJ)": 1.89}, "binding against two clusters, of 2 and 2 atoms": {"r²SCAN+rVV10": 1.23, "PBEsol": 1.22, "rev-vdW-DF2": 0.92, "HSE06+D3(BJ)": 0.85}}, "agreement_on_the_sign": {"heaped less flat, for the whole cluster (positive if flat is lower)": "all 4 methods agree", "binding per atom, against lone adatoms": "all 3 methods agree"}, "structures_in_r²SCAN+rVV10": {"surface_cell_ang": [[12.58, 0.0], [-6.29, 10.89]], "flat": {"shape": "planar", "raised_atoms": 0, "distances_between_neighbours_ang": [2.29, 2.29, 2.42], "each_atom's_nearest_in_the_slab_ang": ["O 2.04, H 2.18", "H 2.24", "H 2.19", "O 2.02, H 2.05, H 2.16"], "heights_over_the_clean_slab's_highest_atom_but_H_ang": [1.87, 3.03, 2.92, 1.87], "largest_move_of_a_slab_atom_but_H_ang": 0.14, "bader_charge_e": 0.05, "atoms'_Hirshfeld_moments_muB": [0.0, 0.0, 0.0, 0.0], "moment_of_the_cell_muB": 0.0, "highest_filled_and_lowest_empty_level_on_the_mesh_from_the_vacuum_eV": [-4.73, -3.04], "binding_within_the_cluster_lifted_off_and_frozen_eV": 5.38, "binding_of_that_frozen_cluster_to_the_slab_eV": 2.58, "distance_to_its_periodic_image_ang": 6.5, "atoms_from_its_middle_ang": ["Cu -1.96 2.42 -0.56", "Cu -0.51 1.08 0.61", "Cu 0.40 -1.16 0.50", "Cu 2.07 -2.34 -0.55"], "nearest_slab_atoms_ang": ["O 2.82 -2.91 -2.33", "O -2.53 3.27 -2.32", "H 1.02 -0.91 -1.59", "H 0.28 -3.01 -1.56", "H -0.44 1.27 -1.62", "H -1.79 3.90 -2.42", "H 3.58 -2.29 -2.41", "H -2.93 0.37 -1.60", "O 1.11 -0.88 -2.57", "O -0.63 1.26 -2.58", "O 0.22 -3.34 -2.48", "H 0.52 3.44 -1.59", "Al -2.19 1.74 -3.36", "O -3.32 0.65 -2.44", "H 3.93 -0.02 -1.56", "O 0.24 3.74 -2.46", "Al 1.37 -2.37 -3.67", "H -0.98 -0.75 -2.45", "H -5.04 3.14 -1.55", "O 3.82 -0.26 -2.49"]}, "heaped": {"shape": "planar", "raised_atoms": 2, "distances_between_neighbours_ang": [2.23, 2.25, 2.36, 2.37], "each_atom's_nearest_in_the_slab_ang": ["O 1.93", "H 2.49, H 2.77", "O 2.03, H 2.08, H 2.18", "H 3.98"], "heights_over_the_clean_slab's_highest_atom_but_H_ang": [1.9, 3.19, 1.93, 4.11], "largest_move_of_a_slab_atom_but_H_ang": 0.08, "bader_charge_e": 0.0, "atoms'_Hirshfeld_moments_muB": [0.0, 0.0, 0.0, 0.0], "moment_of_the_cell_muB": 0.0, "highest_filled_and_lowest_empty_level_on_the_mesh_from_the_vacuum_eV": [-4.26, -2.21], "binding_within_the_cluster_lifted_off_and_frozen_eV": 6.25, "binding_of_that_frozen_cluster_to_the_slab_eV": 2.76, "distance_to_its_periodic_image_ang": 9.0, "atoms_from_its_middle_ang": ["Cu -1.31 0.50 -0.88", "Cu 0.54 -0.18 0.41", "Cu 2.34 -0.69 -0.85", "Cu -1.57 0.37 1.33"], "nearest_slab_atoms_ang": ["O -1.39 0.78 -2.79", "O 3.07 -0.80 -2.75", "H 0.59 -1.05 -1.93", "H 1.47 1.00 -1.92", "H -0.64 1.40 -2.91", "H 3.82 -0.17 -2.79", "H -2.81 2.54 -1.92", "H -3.87 0.57 -1.91", "O 0.48 -1.25 -2.88", "H -1.80 -2.15 -1.95", "O 1.36 1.22 -2.86", "Al -1.06 -0.80 -3.73", "O -2.18 -1.88 -2.79", "H 2.63 -3.70 -1.94", "Al 1.63 -0.26 -4.03", "O -4.00 0.33 -2.84", "O 2.30 -3.44 -2.80"]}}, "states_in_HSE06+D3(BJ)": {"flat": {"moment_of_the_cell_muB": 0.0, "highest_filled_and_lowest_empty_level_on_the_mesh_from_the_vacuum_eV": [-4.78, -2.58]}, "heaped": {"moment_of_the_cell_muB": 0.0, "highest_filled_and_lowest_empty_level_on_the_mesh_from_the_vacuum_eV": [-4.3, -1.85]}, "clean slab": {"band_edges_from_the_vacuum_on_a_3x3_mesh_through_Gamma_eV": [-6.32, -0.63]}, "D3's_part_of_heaped_less_flat_which_can_jump_with_coordination_eV": 0.12}, "lone_adatom": {"binding_against_the_free_atom_eV": {"r²SCAN+rVV10": 1.1, "PBEsol": 0.99, "rev-vdW-DF2": 0.85, "HSE06+D3(BJ)": 0.81}, "in_r²SCAN+rVV10": {"each_atom's_nearest_in_the_slab_ang": ["O 1.96"], "heights_over_the_clean_slab's_highest_atom_but_H_ang": [1.93], "largest_move_of_a_slab_atom_but_H_ang": 0.07, "bader_charge_e": -0.03, "atoms'_Hirshfeld_moments_muB": [0.8], "moment_of_the_cell_muB": 1.0, "highest_filled_and_lowest_empty_level_on_the_mesh_from_the_vacuum_eV": [-3.99, -2.45]}}, "free_atom's_unpaired_electrons": {"r²SCAN+rVV10": 1.0, "PBEsol": 1.0, "rev-vdW-DF2": 1.0, "HSE06+D3(BJ)": 1.0}, "bulk_metal_cohesive_energy_eV": {"r²SCAN+rVV10": 4.14, "PBEsol": 4.08, "rev-vdW-DF2": 3.6}, "clean_slab_in_r²SCAN+rVV10": {"band_edges_from_the_vacuum_on_a_3x3_mesh_through_Gamma_eV": [-5.57, -0.57]}, "other_runs": "Those of the lone adatom, the clean slab and the other references are in this pair's record of two atoms, and each smaller cluster's in its own.", "notes_on_the_results": {"doubts": ["The lone adatom is only metastable. A separate search found one that stretches or opens a bond of the surface, and is more strongly bound by 0.23 eV in r²SCAN+rVV10 (17% of its binding)."]}, "run_times": ["relaxations with a learned potential, and not DFT, 4 runs (158 atoms): 2 to 20 s each on one shared H100.", "search for a cluster's structures on the learned potential PET-MAD-S v1.6.0 (158 atoms): 685 s on 8 vCPUs (Intel Xeon).", "search for a cluster's structures on the learned potential PET-OMat-S v1.0.0 (158 atoms): 1,890 s on 8 vCPUs (AMD EPYC).", "r²SCAN+rVV10 points of a first look at a cluster (first steps chosen on PET-MAD-S v1.6.0, corrected to them), in the DFT code, 4 runs (158 atoms): 127 to 254 s each on 8 vCPUs (AMD EPYC, Intel Xeon).", "r²SCAN+rVV10 points of a first look at a cluster (first steps chosen on PET-OMat-S v1.0.0, corrected to them), in the DFT code, 3 runs (158 atoms): 167 to 255 s each on 8 vCPUs (AMD EPYC, Intel Xeon).", "r²SCAN+rVV10 points of a first look at a cluster, in the DFT code, 3 runs (158 atoms): 133 to 196 s each on 8 vCPUs (AMD EPYC, Intel Xeon).", "r²SCAN+rVV10 points that relax a cluster (first steps chosen on PET-OMat-S v1.0.0, corrected to them), in the DFT code, 2 runs (158 atoms): 187 to 486 s each on 8 vCPUs (AMD EPYC, Intel Xeon).", "r²SCAN+rVV10 points that relax a cluster, in the DFT code, 3 runs (158 atoms): 83 to 118 s each on 8 vCPUs (AMD EPYC, Intel Xeon).", "r²SCAN+rVV10 points that relax a cluster (first steps chosen on PET-MAD-S v1.6.0, corrected to them), in the DFT code (158 atoms): 276 s on 8 vCPUs (AMD EPYC).", "r²SCAN+rVV10 points that relax a cluster, with the search for lower states, in the DFT code, 2 runs (158 atoms): 802 to 1,621 s each on 16 vCPUs (Intel Xeon).", "r²SCAN+rVV10 points that relax a cluster, with the search for lower states (first steps chosen on PET-MAD-S v1.6.0, corrected to them), in the DFT code (158 atoms): 1,061 s on 16 vCPUs (Intel Xeon).", "PBEsol points that relax a cluster, with the search for lower states, in the DFT code, 2 runs (158 atoms): 152 to 356 s each on 16 vCPUs (AMD EPYC, Intel Xeon).", "rev-vdW-DF2 points that relax a cluster, with the search for lower states, in the DFT code, 2 runs (158 atoms): 166 to 237 s each on 16 vCPUs (AMD EPYC, Intel Xeon).", "HSE06+D3(BJ) single point of a cluster on its slab, with the search for lower states, in the DFT code, 2 runs (158 atoms): 55 to 60 s each on one H200.", "r²SCAN+rVV10 single points of a cluster lifted off its slab, with the search for lower states, in the DFT code, 2 runs (4 atoms): 61 to 127 s each on 8 vCPUs (AMD EPYC)."]}